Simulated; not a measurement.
{"material": "P-3m1 CaMg₂As₂(0001) on Pnma MoO₃(100)", "family": "junctions of semiconductors and insulators", "design": {"substrate": "MoO3", "film": "CaMg2As2", "fit": 1}, "method": "One abrupt interface between two stoichiometric slabs in vacuum, at 0 K, with the film strained to the substrate. Indices are on the axes of each space group's standard setting. Each crystal was relaxed beforehand in r²SCAN+rVV10 in VASP. The learned potential PET-MAD ranked its faces and endings, and with D3 chose the arrangement, and but for magnetic metals and some other magnets set the film's thinning and inner displacements and each slab's far face, which DFT holds as they are. r²SCAN+rVV10 in our DFT code (PAW, 480 eV, dipole correction) relaxed up to 6 Å on each side of the interface, and the same atoms of each slab alone, for up to three pairs of endings. The values are those of the pair with the highest work of separation less the cost of its two cuts, which is the potential's less what the bare slabs gain in DFT. Band edges are those of the unstrained bulk crystals in HSE06, plus any spin–orbit shift from r²SCAN in VASP, lined up by the atoms' potentials in each slab's middle, and followed to the interface along any field there.", "check_against_measurements": {"summary": "The valence offsets were compared with published measurements on 103 pairs, whatever face was measured, and the conduction offsets on 40, many of them derived from measured gaps. They were 0.91 and 0.93 eV off (root mean square). Half of the valence offsets were within 0.38 eV, but 19 missed by over 1 eV, and the worst by 3.9 eV. Sorted afterwards, those with a face that is said to be made neutral by a partly filled plane, or with a warning of a field, did no better than predicting no change, and those with a gap of over 6 eV were about 1.2 eV off. The work and the dipole are unchecked. About a fifth of the library was added after this comparison: most of its magnets, ordered alloys and semimetals, every crystal of over 24 atoms, and those with Pr, Nd or a noble gas.", "properties": {"valence offset": {"bar": "missed, with a mean error in a change of 0.92 eV, against a bar of 0.35 and 1.76 for predicting no change", "least_change_taken_as_resolved": "0.95 eV"}, "conduction offset": {"bar": "missed, with a mean error in a change of 0.70 eV, against a bar of 0.35 and 1.42 for predicting no change", "least_change_taken_as_resolved": "0.95 eV"}}}, "warnings": ["Nothing tests how far the two crystals would react in time, or whether this interface could be grown. Other faces, endings or oxygen contents can give very different values."], "caution": "Some of these results are doubtful; see the notes after them.", "substrate": {"formula": "MoO3", "space_group": "Pnma", "lattice_lengths_A": [13.616, 3.687, 3.901], "face": "(100)", "cells_in_the_ending": 1, "outer_planes_before_relaxing": "O, MoO at 1.8 Å, O at 2.2 Å", "on_the_relaxed_bare_face": "each element's outermost atom lies at a depth of 0.0 Å for O and 1.7 Å for Mo", "hse06_gap_eV": 3.2, "r2scan_rvv10_gap_without_spin_orbit_coupling_eV": 2.25, "spin_orbit_coupling_included": true, "bare_ionisation_energy_eV": 9.53, "bare_electron_affinity_eV": 6.32}, "film": {"formula": "CaMg2As2", "space_group": "P-3m1", "lattice_lengths_A": [4.335, 4.335, 7.099], "face": "(0001)", "cells_in_the_ending": 1, "outer_planes_before_relaxing": "Mg, As at 0.8 Å, Ca at 2.6 Å", "on_the_relaxed_bare_face": "each element's outermost atom lies at a depth of 0.0 Å for Mg, 0.6 Å for As and 2.4 Å for Ca", "note": "The lattice lengths are the unstrained crystal's, and the bare levels the strained film's.", "hse06_gap_eV": 1.84, "r2scan_rvv10_gap_without_spin_orbit_coupling_eV": 1.64, "spin_orbit_coupling_included": true, "bare_ionisation_energy_eV": 4.27, "bare_electron_affinity_eV": 2.43}, "fit": "5 cells of CaMg₂As₂(0001) on 6 of MoO₃(100), with [1-100] along [001], in 86.3 Å² and 219 atoms; the film is strained by +3.9% and +2.1% in the plane and −1.6% along its normal", "values": {"valence_offset_eV": 2.81, "conduction_offset_eV": 1.45, "work_of_separation_J_per_m2": 0.97, "shortest_distance_across_A": 1.97, "interface_dipole_eV": -2.45, "alignment": "staggered (type II), with the lower conduction edge in MoO₃ and the higher valence edge in CaMg₂As₂"}, "standard_errors": {}, "definitions": {"valence_offset_eV": "The film's valence edge less the substrate's.", "conduction_offset_eV": "The film's conduction edge less the substrate's.", "work_of_separation_J_per_m2": "The energy to part the interface into two relaxed slabs, with the film still strained.", "shortest_distance_across_A": "The shortest distance between an atom of the substrate and one of the film.", "interface_dipole_eV": "How far joining raises the film's levels against the substrate's, from where a common vacuum level puts them."}, "search": ["the learned potential PET-MAD, with D3's dispersion, relaxed 32 placings, and has a work of separation of 1.12 J/m² for this one", "MoO₃ ends, before relaxing and in one cell of its face, in O, MoO at 1.8 Å, O at 2.2 Å", "CaMg₂As₂ ends, before relaxing and in one cell of its face, in Mg, As at 0.8 Å, Ca at 2.6 Å"], "other_endings": [], "bonding": "shortest distance across 1.97 Å (Mg–O, the film's atom first); contacts within 1.17 times their covalent radii and 0.7 Å of both atoms' shortest: Mg–O 7.0 per nm² at 1.97–2.10 Å", "structure": {"cell_A": [[0.0, 7.803, 0.0], [-11.061, -3.901, 0.0], [0.0, 0.0, 53.76]], "symbols": "O Mo O O O O Mo O O Mo O O O O Mo O O Mo O O O O Mo O O Mo O O O O Mo O O Mo O O O O Mo O O Mo O O O O Mo O O Mo O O O O Mo O O Mo O O O O Mo O O Mo O O O O Mo O O Mo O O O O Mo O O Mo O O O O Mo O O Mo O O O O Mo O O Mo O O O O Mo O O Mo O O O O Mo O O Mo O O O O Mo O O Mo O O O O Mo O O Mo O O O O Mo O O Mo O O O O Mo O Mg As Ca As Mg Mg As Ca As Mg Mg As Ca As Mg Mg As Ca As Mg Mg As Ca As Mg Mg As Ca As Mg Mg As Ca As Mg Mg As Ca As Mg Mg As Ca As Mg Mg As Ca As Mg Mg As Ca As Mg Mg As Ca As Mg Mg As Ca As Mg Mg As Ca As Mg Mg As Ca As Mg", "substrate_atoms": 144, "positions_from_the_learned_potential_A": [[-6.45, 0.11, 6.64], [-6.45, 0.28, 8.29], [-6.46, 2.02, 8.51], [-4.61, -0.02, 8.83], [-6.46, 3.9, 10.67], [-4.61, 1.88, 10.97], [-4.61, 3.61, 11.2], [-4.61, 3.77, 12.86], [-6.45, 1.82, 13.46], [-6.45, 1.65, 15.12], [-6.45, 3.82, 15.35], [-4.61, 1.95, 15.66], [-6.45, 1.95, 17.48], [-4.61, 0.08, 17.78], [-4.61, 2.25, 18.01], [-4.61, 2.08, 19.67], [-6.45, 0.13, 20.27], [-6.45, 0.29, 21.92], [-6.44, 2.02, 22.16], [-4.6, 0.0, 22.55], [-6.46, 3.92, 24.18], [-4.6, 1.89, 24.6], [-4.66, 3.62, 24.8], [-5.03, 3.78, 26.48], [-6.45, 4.01, 6.64], [-6.45, 4.18, 8.29], [-6.46, -1.89, 8.51], [-4.61, 3.89, 8.83], [-6.46, 0.0, 10.67], [-4.61, 5.78, 10.97], [-4.61, -0.29, 11.2], [-4.61, -0.13, 12.86], [-6.45, -2.08, 13.46], [-6.45, -2.25, 15.12], [-6.45, -0.08, 15.35], [-4.61, 5.85, 15.66], [-6.45, -1.95, 17.48], [-4.61, 3.98, 17.78], [-4.61, 6.15, 18.01], [-4.61, 5.99, 19.67], [-6.45, 4.04, 20.27], [-6.45, 4.2, 21.92], [-6.44, -1.86, 22.16], [-4.59, 3.92, 22.53], [-6.45, 0.0, 24.33], [-4.63, 5.8, 24.68], [-4.59, -0.27, 24.76], [-4.53, -0.0, 26.47], [-2.77, 0.11, 6.64], [-2.77, 0.28, 8.29], [-2.77, 2.02, 8.51], [-0.93, -0.02, 8.83], [-2.77, 3.9, 10.67], [-0.93, 1.88, 10.97], [-0.92, 3.61, 11.2], [-0.92, 3.77, 12.86], [-2.77, 1.82, 13.46], [-2.77, 1.65, 15.12], [-2.77, 3.82, 15.35], [-0.92, 1.95, 15.66], [-2.77, 1.95, 17.48], [-0.92, 0.08, 17.78], [-0.92, 2.25, 18.01], [-0.92, 2.08, 19.67], [-2.77, 0.13, 20.27], [-2.75, 0.28, 21.92], [-2.75, 2.02, 22.19], [-0.91, 0.0, 22.55], [-2.8, 3.92, 24.48], [-0.92, 1.9, 24.67], [-0.94, 3.63, 24.83], [-1.05, 3.83, 26.55], [-2.77, 4.01, 6.64], [-2.77, 4.18, 8.29], [-2.77, 5.92, 8.51], [-0.93, 3.89, 8.83], [-2.77, 0.0, 10.67], [-0.93, 5.78, 10.97], [-0.92, -0.29, 11.2], [-0.92, -0.13, 12.86], [-2.77, 5.72, 13.46], [-2.77, 5.55, 15.12], [-2.77, -0.08, 15.35], [-0.92, 5.85, 15.66], [-2.77, 5.85, 17.48], [-0.92, 3.98, 17.78], [-0.92, 6.15, 18.01], [-0.92, 5.99, 19.67], [-2.77, 4.04, 20.27], [-2.77, 4.21, 21.91], [-2.76, 5.94, 22.17], [-0.95, 3.92, 22.56], [-2.73, -0.01, 24.36], [-0.9, 5.8, 24.68], [-0.88, -0.27, 24.79], [-0.67, -0.05, 26.51], [-10.14, 4.01, 6.64], [-10.14, 4.18, 8.29], [-10.14, -1.89, 8.51], [-8.3, 3.89, 8.83], [-10.14, 0.0, 10.67], [-8.3, -2.02, 10.97], [-8.3, -0.29, 11.2], [-8.3, -0.13, 12.86], [-10.14, -2.08, 13.46], [-10.14, -2.25, 15.12], [-10.14, -0.08, 15.35], [-8.3, -1.95, 15.66], [-10.14, -1.95, 17.48], [-8.3, 3.98, 17.78], [-8.3, -1.65, 18.01], [-8.3, -1.82, 19.67], [-10.14, 4.04, 20.27], [-10.13, 4.19, 21.92], [-10.15, -1.87, 22.17], [-8.3, 3.92, 22.49], [-10.16, -0.01, 24.33], [-8.28, -2.01, 24.67], [-8.3, -0.28, 24.76], [-8.38, 0.0, 26.46], [-10.14, 0.11, 6.64], [-10.14, 0.28, 8.29], [-10.14, 2.02, 8.51], [-8.3, -0.02, 8.83], [-10.14, 3.9, 10.67], [-8.3, 1.88, 10.97], [-8.3, 3.61, 11.2], [-8.3, 3.77, 12.86], [-10.14, 1.82, 13.46], [-10.14, 1.65, 15.12], [-10.14, 3.82, 15.35], [-8.3, 1.95, 15.66], [-10.14, 1.95, 17.48], [-8.3, 0.08, 17.78], [-8.3, 2.25, 18.01], [-8.3, 2.08, 19.67], [-10.14, 0.13, 20.27], [-10.15, 0.28, 21.93], [-10.15, 2.02, 22.17], [-8.3, -0.0, 22.53], [-10.1, 3.93, 24.32], [-8.31, 1.89, 24.57], [-8.25, 3.61, 24.76], [-7.93, 3.76, 26.45], [-1.99, 1.52, 47.12], [-10.84, -3.7, 46.57], [-10.83, -1.08, 44.77], [-1.99, 1.54, 43.07], [-10.84, -3.67, 42.28], [-1.99, 1.54, 40.37], [-10.84, -3.67, 39.58], [-10.84, -1.07, 37.84], [-1.99, 1.54, 36.09], [-10.84, -3.67, 35.29], [-1.99, 1.54, 33.39], [-10.84, -3.67, 32.65], [-10.83, -1.07, 30.86], [-2.02, 1.56, 29.3], [-10.94, -3.68, 28.35], [-6.41, 1.52, 47.12], [-4.2, 0.21, 46.57], [-4.2, 2.82, 44.77], [-6.41, 1.54, 43.07], [-4.2, 0.23, 42.28], [-6.41, 1.54, 40.37], [-4.2, 0.23, 39.58], [-4.2, 2.83, 37.84], [-6.41, 1.54, 36.09], [-4.2, 0.23, 35.29], [-6.41, 1.54, 33.39], [-4.2, 0.22, 32.64], [-4.23, 2.88, 30.82], [-6.42, 1.56, 29.27], [-4.23, 0.25, 28.42], [-4.2, 5.42, 47.12], [-1.99, 4.11, 46.57], [-1.98, 6.73, 44.77], [-4.2, 5.44, 43.07], [-1.99, 4.13, 42.28], [-4.2, 5.44, 40.37], [-1.99, 4.13, 39.58], [-1.99, 6.74, 37.84], [-4.2, 5.44, 36.09], [-1.99, 4.13, 35.29], [-4.2, 5.44, 33.39], [-1.99, 4.13, 32.65], [-2.0, 6.74, 30.86], [-4.19, 5.43, 29.21], [-1.89, 4.12, 28.37], [-10.84, 1.52, 47.12], [-8.63, 0.21, 46.57], [-8.62, 2.82, 44.77], [-10.84, 1.54, 43.07], [-8.62, 0.23, 42.28], [-10.84, 1.54, 40.37], [-8.62, 0.23, 39.58], [-8.62, 2.83, 37.84], [-10.84, 1.54, 36.09], [-8.62, 0.23, 35.29], [-10.84, 1.54, 33.39], [-8.62, 0.22, 32.65], [-8.6, 2.88, 30.83], [-10.81, 1.57, 29.32], [-8.61, 0.25, 28.42], [-8.63, -2.39, 47.12], [-6.41, 4.11, 46.57], [-6.41, -1.08, 44.77], [-8.62, -2.36, 43.07], [-6.41, 4.13, 42.28], [-8.62, -2.36, 40.37], [-6.41, 4.13, 39.58], [-6.41, -1.07, 37.84], [-8.62, -2.36, 36.09], [-6.41, 4.13, 35.29], [-8.62, -2.36, 33.39], [-6.41, 4.13, 32.65], [-6.42, -1.11, 30.8], [-8.65, -2.37, 29.21], [-6.46, 4.01, 28.04]], "relaxed_positions_A": [[-6.45, 0.11, 6.64], [-6.45, 0.28, 8.29], [-6.46, 2.02, 8.51], [-4.61, -0.02, 8.83], [-6.46, 3.9, 10.67], [-4.61, 1.88, 10.97], [-4.61, 3.61, 11.2], [-4.61, 3.77, 12.86], [-6.45, 1.82, 13.46], [-6.45, 1.65, 15.12], [-6.45, 3.82, 15.35], [-4.61, 1.95, 15.66], [-6.45, 1.95, 17.48], [-4.61, 0.08, 17.78], [-4.61, 2.25, 18.01], [-4.61, 2.08, 19.67], [-6.45, 0.13, 20.27], [-6.45, 0.3, 21.93], [-6.45, 2.04, 22.13], [-4.6, 0.03, 22.5], [-6.45, 3.88, 24.17], [-4.56, 1.93, 24.59], [-4.65, 3.73, 24.78], [-5.0, 3.79, 26.46], [-6.45, 4.01, 6.64], [-6.45, 4.18, 8.29], [-6.46, -1.89, 8.51], [-4.61, 3.89, 8.83], [-6.46, 0.0, 10.67], [-4.61, 5.78, 10.97], [-4.61, -0.29, 11.2], [-4.61, -0.13, 12.86], [-6.45, -2.08, 13.46], [-6.45, -2.25, 15.12], [-6.45, -0.08, 15.35], [-4.61, 5.85, 15.66], [-6.45, -1.95, 17.48], [-4.61, 3.98, 17.78], [-4.61, 6.15, 18.01], [-4.61, 5.99, 19.67], [-6.45, 4.04, 20.27], [-6.45, 4.22, 21.92], [-6.45, -1.85, 22.13], [-4.6, 3.95, 22.48], [-6.45, -0.04, 24.29], [-4.58, 5.83, 24.68], [-4.6, -0.15, 24.78], [-4.55, 0.03, 26.48], [-2.77, 0.11, 6.64], [-2.77, 0.28, 8.29], [-2.77, 2.02, 8.51], [-0.93, -0.02, 8.83], [-2.77, 3.9, 10.67], [-0.93, 1.88, 10.97], [-0.92, 3.61, 11.2], [-0.92, 3.77, 12.86], [-2.77, 1.82, 13.46], [-2.77, 1.65, 15.12], [-2.77, 3.82, 15.35], [-0.92, 1.95, 15.66], [-2.77, 1.95, 17.48], [-0.92, 0.08, 17.78], [-0.92, 2.25, 18.01], [-0.92, 2.08, 19.67], [-2.77, 0.13, 20.27], [-2.76, 0.3, 21.93], [-2.75, 2.04, 22.14], [-0.91, 0.03, 22.5], [-2.77, 3.9, 24.25], [-0.93, 1.9, 24.66], [-0.96, 3.66, 24.78], [-1.16, 3.85, 26.5], [-2.77, 4.01, 6.64], [-2.77, 4.18, 8.29], [-2.77, 5.92, 8.51], [-0.93, 3.89, 8.83], [-2.77, 0.0, 10.67], [-0.93, 5.78, 10.97], [-0.92, -0.29, 11.2], [-0.92, -0.13, 12.86], [-2.77, 5.72, 13.46], [-2.77, 5.55, 15.12], [-2.77, -0.08, 15.35], [-0.92, 5.85, 15.66], [-2.77, 5.85, 17.48], [-0.92, 3.98, 17.78], [-0.92, 6.15, 18.01], [-0.92, 5.99, 19.67], [-2.77, 4.04, 20.27], [-2.77, 4.21, 21.93], [-2.75, 5.95, 22.14], [-0.93, 3.93, 22.5], [-2.72, -0.02, 24.28], [-0.91, 5.8, 24.66], [-0.88, -0.25, 24.79], [-0.67, -0.06, 26.5], [-10.14, 4.01, 6.64], [-10.14, 4.18, 8.29], [-10.14, -1.89, 8.51], [-8.3, 3.89, 8.83], [-10.14, 0.0, 10.67], [-8.3, -2.02, 10.97], [-8.3, -0.29, 11.2], [-8.3, -0.13, 12.86], [-10.14, -2.08, 13.46], [-10.14, -2.25, 15.12], [-10.14, -0.08, 15.35], [-8.3, -1.95, 15.66], [-10.14, -1.95, 17.48], [-8.3, 3.98, 17.78], [-8.3, -1.65, 18.01], [-8.3, -1.82, 19.67], [-10.14, 4.04, 20.27], [-10.13, 4.21, 21.93], [-10.15, -1.86, 22.14], [-8.3, 3.95, 22.48], [-10.18, -0.02, 24.28], [-8.31, -1.97, 24.68], [-8.3, -0.14, 24.78], [-8.34, 0.03, 26.49], [-10.14, 0.11, 6.64], [-10.14, 0.28, 8.29], [-10.14, 2.02, 8.51], [-8.3, -0.02, 8.83], [-10.14, 3.9, 10.67], [-8.3, 1.88, 10.97], [-8.3, 3.61, 11.2], [-8.3, 3.77, 12.86], [-10.14, 1.82, 13.46], [-10.14, 1.65, 15.12], [-10.14, 3.82, 15.35], [-8.3, 1.95, 15.66], [-10.14, 1.95, 17.48], [-8.3, 0.08, 17.78], [-8.3, 2.25, 18.01], [-8.3, 2.08, 19.67], [-10.14, 0.13, 20.27], [-10.14, 0.3, 21.93], [-10.14, 2.04, 22.14], [-8.3, 0.04, 22.5], [-10.13, 3.9, 24.25], [-8.33, 1.93, 24.59], [-8.25, 3.75, 24.78], [-7.9, 3.8, 26.46], [-2.02, 1.51, 47.1], [-10.87, -3.7, 46.55], [-10.86, -1.09, 44.75], [-2.02, 1.53, 43.05], [-10.87, -3.68, 42.25], [-2.02, 1.53, 40.35], [-10.87, -3.68, 39.56], [-10.87, -1.08, 37.81], [-2.02, 1.53, 36.06], [-10.87, -3.68, 35.27], [-2.02, 1.53, 33.37], [-10.86, -3.68, 32.62], [-10.87, -1.07, 30.85], [-2.05, 1.55, 29.29], [-10.96, -3.7, 28.33], [-6.45, 1.51, 47.1], [-4.23, 0.2, 46.55], [-4.23, 2.82, 44.75], [-6.44, 1.53, 43.05], [-4.23, 0.22, 42.25], [-6.44, 1.53, 40.35], [-4.23, 0.22, 39.56], [-4.23, 2.83, 37.81], [-6.44, 1.53, 36.06], [-4.23, 0.22, 35.27], [-6.44, 1.53, 33.37], [-4.23, 0.21, 32.61], [-4.26, 2.86, 30.82], [-6.44, 1.53, 29.27], [-4.24, 0.22, 28.42], [-4.23, 5.41, 47.1], [-2.02, 4.1, 46.55], [-2.02, 6.72, 44.75], [-4.23, 5.43, 43.05], [-2.02, 4.12, 42.25], [-4.23, 5.43, 40.35], [-2.02, 4.12, 39.56], [-2.02, 6.73, 37.81], [-4.23, 5.43, 36.06], [-2.02, 4.12, 35.27], [-4.23, 5.43, 33.37], [-2.02, 4.12, 32.62], [-2.01, 6.73, 30.85], [-4.2, 5.41, 29.2], [-1.92, 4.1, 28.33], [-10.87, 1.51, 47.1], [-8.66, 0.2, 46.55], [-8.65, 2.82, 44.75], [-10.87, 1.53, 43.05], [-8.66, 0.22, 42.25], [-10.87, 1.53, 40.35], [-8.66, 0.22, 39.56], [-8.66, 2.83, 37.81], [-10.87, 1.53, 36.06], [-8.66, 0.22, 35.27], [-10.87, 1.53, 33.37], [-8.65, 0.21, 32.61], [-8.63, 2.87, 30.82], [-10.84, 1.54, 29.29], [-8.64, 0.22, 28.42], [-8.66, -2.39, 47.1], [-6.45, 4.1, 46.55], [-6.44, -1.09, 44.75], [-8.66, -2.37, 43.05], [-6.44, 4.12, 42.25], [-8.66, -2.37, 40.35], [-6.44, 4.12, 39.56], [-6.44, -1.08, 37.81], [-8.66, -2.37, 36.06], [-6.44, 4.12, 35.27], [-8.66, -2.37, 33.37], [-6.44, 4.12, 32.63], [-6.44, -1.14, 30.79], [-8.69, -2.39, 29.2], [-6.44, 3.94, 27.98]], "largest_force_eV_per_A": 0.149}, "notes_on_the_results": {"warnings": ["The slab of CaMg₂As₂ carries a field, by which its levels are put 0.19 eV higher at the interface than in its middle. The values are less sure for that.", "The joined cell has next to no gap in r²SCAN, so the offsets depend on how the states there are filled."]}, "run_times": ["structure search with the learned potential PET-MAD and D3 (219 atoms): 670 s on 16 vCPUs (AMD EPYC).", "r²SCAN+rVV10 potentials and edges of a bulk crystal in our DFT code, 2 runs (5 to 16 atoms): 6 to 8 s each on 16 vCPUs (AMD EPYC).", "HSE06 band edges of a bulk crystal in our DFT code, 2 runs (5 to 16 atoms): 8 to 13 s each on 16 vCPUs (AMD EPYC, Intel Xeon).", "r²SCAN+rVV10 relaxation of a slab in our DFT code, 3 runs (75 to 219 atoms): 39 to 1,330 s each on 16 vCPUs (AMD EPYC, Intel Xeon).", "r²SCAN+rVV10 single point of a slab in our DFT code, 3 runs (75 to 219 atoms): 76 to 418 s each on 16 vCPUs (AMD EPYC, Intel Xeon)."]}